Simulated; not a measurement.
{"series": "Adsorption of trimethylsilyl compounds, Me3SiX, on bare rutile SnO₂(110)", "what_changes": "the group X", "about": "These values are gathered from the members' own records, and the series may have further members that aren't given here. A pair of members is compared in the methods that have both. The methods disagree on it if two put it in opposite orders, each by more than any stated margin, and it's otherwise too close to tell if one is within that margin. Signs are counted likewise. A percentage is null where the mean size is within the margin. Agreement between methods doesn't show that they're right.", "quantities": [{"quantity": "adsorption energy, in eV", "methods_and_checks": ["Plane-wave PAW DFT, with one adsorbate in a periodic slab's cell. A learned potential proposed the poses, r²SCAN+rVV10 relaxed the best, and the other functionals took its lowest structure, which they relaxed again on metals and left as it was elsewhere, so another form may be lower in them. Each value is for the lowest structure found in which the adsorbate stays whole, counted from the clean slab and the free adsorbate, and is negative for binding. A member that reacted in every start, or in effect in its lowest structure, is missing. Reactions weren't searched for and no barrier was calculated, so a member with no remark on a lower product may be only metastable too. Members can also differ in their cell, as each one's coverage shows, and unlike surfaces in their slab's thickness and in how fully they're ended."], "members": [{"member": "SiHMe3", "note": "0.8 per nm²; H bonded to the surface's Sn at 2.00 Å; the search also met a lower product of a reaction, at -3.47 eV in r²SCAN+rVV10; that product may have a partly filled band, so its energy may depend more than usual on the coverage; its class is unchecked against measurements; its own record has a doubt", "r²SCAN+rVV10": -1.32, "rev-vdW-DF2": -1.1, "RPBE-D3": -0.99, "HSE06-D3": -1.42, "ωB97M-V": -1.37}, {"member": "SiMe4", "note": "0.8 per nm²; C partly bonded to the surface's Sn at 2.83 Å; its class is unchecked against measurements; its own record has a doubt", "r²SCAN+rVV10": -1.17, "rev-vdW-DF2": -0.9, "RPBE-D3": -0.81, "HSE06-D3": -1.25, "ωB97M-V": -1.24}, {"member": "SiMe3Cl", "note": "0.8 per nm²; Cl bonded to the surface's Sn at 2.69 Å; the search also met a lower product of a reaction, at -2.69 eV in r²SCAN+rVV10; its class is unchecked against measurements", "r²SCAN+rVV10": -1.3, "rev-vdW-DF2": -1.05, "RPBE-D3": -0.92, "HSE06-D3": -1.4, "ωB97M-V": -1.4}, {"member": "SiMe3(NMe2)", "note": "0.8 per nm²; N bonded to the surface's Sn at 2.47 Å; the search also met a lower product of a reaction, at -2.63 eV in r²SCAN+rVV10; that product may have a partly filled band, so its energy may depend more than usual on the coverage; its class is unchecked against measurements; its own record has a doubt", "r²SCAN+rVV10": -1.82, "rev-vdW-DF2": -1.44, "RPBE-D3": -1.25, "HSE06-D3": -1.83, "ωB97M-V": -1.95}, {"member": "SiMe3(NHSiMe3)", "note": "0.8 per nm²; N bonded to the surface's Sn at 2.38 Å, hydrogen-bonded; the search also met a lower product of a reaction, at -3.06 eV in r²SCAN+rVV10; that product may have a partly filled band, so its energy may depend more than usual on the coverage; its class is unchecked against measurements; its own record has a doubt", "r²SCAN+rVV10": -2.26, "rev-vdW-DF2": -1.77, "RPBE-D3": -1.59, "HSE06-D3": -2.42, "ωB97M-V": -2.45}], "agreement": {"margin": 0.05, "all methods": {"on_each_member's_sign": {"agree": 5, "disagree": 0}, "on_each_pair's_order": {"agree": 9, "disagree": 0, "too_close_to_tell": 1}}, "rev-vdW-DF2 against r²SCAN+rVV10": {"on_each_member's_sign": {"agree": 5, "disagree": 0}, "on_each_pair's_order": {"agree": 9, "disagree": 0, "too_close_to_tell": 1}, "mean_difference": 0.322, "mean_absolute_difference_as_percent_of_the_mean_size": 20.5, "mean_absolute_difference_in_changes_between_members_as_percent_of_their_mean_size": 24.8}, "RPBE-D3 against r²SCAN+rVV10": {"on_each_member's_sign": {"agree": 5, "disagree": 0}, "on_each_pair's_order": {"agree": 9, "disagree": 0, "too_close_to_tell": 1}, "mean_difference": 0.462, "mean_absolute_difference_as_percent_of_the_mean_size": 29.4, "mean_absolute_difference_in_changes_between_members_as_percent_of_their_mean_size": 33.0}, "HSE06-D3 against r²SCAN+rVV10": {"on_each_member's_sign": {"agree": 5, "disagree": 0}, "on_each_pair's_order": {"agree": 9, "disagree": 0, "too_close_to_tell": 1}, "mean_difference": -0.09, "mean_absolute_difference_as_percent_of_the_mean_size": 5.7, "mean_absolute_difference_in_changes_between_members_as_percent_of_their_mean_size": 11.9}, "ωB97M-V against r²SCAN+rVV10": {"on_each_member's_sign": {"agree": 5, "disagree": 0}, "on_each_pair's_order": {"agree": 9, "disagree": 0, "too_close_to_tell": 1}, "mean_difference": -0.108, "mean_absolute_difference_as_percent_of_the_mean_size": 6.9, "mean_absolute_difference_in_changes_between_members_as_percent_of_their_mean_size": 12.6}}}]}